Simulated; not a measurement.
{"formula": "CaY2Ni9", "space_group": "R3m", "property": "plasma frequency and Fermi velocity", "method": {"name": "r²SCAN", "program": "The DFT code and BoltzTraP2 26.3.1", "known_error": "In our tests on 28 metals, its plasma frequencies missed the measured ones by 13% in the median and were mostly too high, most of all in the magnets Fe and FeSn, at 1.7 and 2.6 times the measured."}, "notes": ["BoltzTraP2 interpolated the bands from 396 irreducible k-points. The sums over the Fermi surface are at 300 K, without spin–orbit coupling. The plasma frequency is Drude's, unscreened. All electrons are taken to have one mean free path λ, which isn't calculated. Correlations that make electrons heavier are left out.", "These are the figures of the magnetic order that is given, and can change much with that order."], "caution": "The crystal's structure or ground state is in some doubt; see the notes after the results.", "values": {"plasma_frequency_eV": 2.91, "rms_fermi_velocity_1e5_m_per_s": 2.52, "resistivity_times_mean_free_path_1e-16_ohm_m2": 15.9, "lowest_plasma_frequency_eV": 2.51, "highest_plasma_frequency_eV": 3.08, "resistivity_times_mean_free_path_along_best_axis_1e-16_ohm_m2": 14.6, "resistivity_times_mean_free_path_along_worst_axis_1e-16_ohm_m2": 19.2, "spin_polarisation_of_current_percent": 6}, "structure": {"cell": {"a": 4.923, "c": 24.166}, "sites": [["Ca", "3a", 0, 0, 0], ["Y", "3a", 0, 0, 0.1383], ["Y", "3a", 0, 0, 0.2799], ["Ni", "3a", 0, 0, 0.4725], ["Ni", "3a", 0, 0, 0.6396], ["Ni", "3a", 0, 0, 0.8067], ["Ni", "9b", 0.1664, 0.8336, 0.5536], ["Ni", "9b", 0.1668, 0.8332, 0.3923]], "relaxed_in": "r²SCAN", "starting_structure": "a guess, made by putting other elements into another crystal's structure, and relaxing or resizing it with learned potentials"}, "ground_state": {"method": "r²SCAN", "program": "dft", "energy_above_hull_meV_per_atom": 6, "magnetic_order": "ferromagnetic", "kind_of_order_is_decided_in_this_method": false}, "notes_on_the_results": {"notes": ["The plasma frequency is 3.08 eV in the ab plane and 2.51 along c, with a root mean square of 2.91.", "The resistivity times λ is 14.6 × 10⁻¹⁶ Ω m² in the ab plane and 19.2 along c, with a harmonic mean of 15.9.", "The mean plasma frequency is 2.12 eV for the majority spin and 1.99 eV for the minority spin, which add in squares. In these sums the two spins have 0.26 and 0.46 states per eV and atom, with root-mean-square velocities of 3.03 and 2.16 × 10⁵ m/s. With one relaxation time, the current's spin polarisation is 6%, in favour of the majority spin.", "The remaining notes are on the crystal's structure and ground state.", "Learned potentials relaxed some other structures of this formula and put them higher, and DFT didn't calculate them, so one may still be lower.", "The magnetic order is undecided, since the lowest states are too close to rank with confidence. DFT often gives a metal weak moments that the real one lacks, so this one's may not be real."]}, "run_times": {"this_property": ["r²SCAN single point with band energies, 5 runs (12 atoms, 512 k-points, spin-polarised): from 32 s (bands at 58 k-points) to 90 s (bands at 320 k-points) on 16 vCPUs (AMD EPYC), summing to 5.4 min.", "BoltzTraP2, band interpolation and Boltzmann transport, 3 runs (12 atoms): from 6 s (18 bands, 58 irreducible k-points) to 7 s (19 bands, 396 irreducible k-points) on 4 vCPUs (AMD EPYC), summing to 19 s.", "Together these used 87 vCPU-minutes."]}}